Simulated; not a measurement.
{"series": "Thermal ALD from RuO4 and Al(C2H5)3", "what_changes": "the film or its face", "about": "These values are gathered from the members' own records, and the series may have further members that aren't given here. A pair of members is compared in the methods that have both. The methods disagree on it if two put it in opposite orders, each by more than any stated margin, and it's otherwise too close to tell if one is within that margin. Signs are counted likewise. A percentage is null where the mean size is within the margin. Agreement between methods doesn't show that they're right.", "quantities": [{"quantity": "the width of the film's window of self-limited growth up to 400 °C, in K (25 for each temperature in it)", "methods_and_checks": ["Our own mean-field simulations of thermal ALD on one face of the film, every 25 °C from 50 to 650 °C, with rate constants from plane-wave DFT: rev-vdW-DF2's structures and vibrations, and each functional's single points. Doses are 10 Pa of the precursor for 2 s and 100 Pa of each co-reactant for 10 s. optB88-vdW is close kin to rev-vdW-DF2, and RPBE has no dispersion, which can give a molecule a false barrier to landing. The model has only the film's own surface and buries free carbon only where a quantity says so, so it can miss the decomposition that ends a real window. It assumes that by-products never return, so that an uphill cycle can run, that a dose of Si or B limits itself, and that just one layer of a compound film can react in a cycle, and mixes freely. It also assumes that H and a co-reactant's own species don't crowd the precursor's, though in DFT's layers they do. Many windows rest on that, so a note gives rev-vdW-DF2's value with shared crowding where it differs. Each cycle has its own list of steps, whose choice can change a carbon-bearing precursor's growth hundreds of times, and decide whether there is any. A full layer can jam, since a step's products need their whole size in it, which can give a false lack of growth. Growth can be very sensitive to those sizes: making one residue 7% smaller cut one cycle's a hundredfold, and giving fragments that differ only in H their own sizes, in place of one, moved some onsets by over 200 K, in several functionals alike. Growth counts as the film's where it's near its composition, the precursor doesn't go on depositing with its residues, and no one foreign solid stays favoured, with over one atom a nm² of its foreign elements on the face, through all the doses (in unlimited growth, the precursor's) of the last cycle, or of most of the last ones where they swing. One usually is after some dose, so a real film may be impure. Growth doesn't count as self-limited where a longer dose of the precursor, or of a co-reactant with Al or Zn, was found to raise the deposit steeply, to several layers. All four functionals put every checked deposition from a halide, a carbonyl or RuO4 too far uphill, by about half of its enthalpy's mean size, so a lack of growth, or etching, may be false even where they agree. This model missed our pass mark against published processes (70% of each outcome right, and temperatures within 50 K, better than guessing their median and 75% in order). So did an earlier version, whose cases guided its changes. It ran at its own doses, on flat faces, and is fitted to no case, but wasn't built blind to any. Growth counted, self-limited or not, at any temperature that the paper tried, unless one foreign solid stayed favoured. The figures are rev-vdW-DF2's. Its new cases are too few for a pass. Of 6 processes that grew the metal, it grew it in 3, but all of those are just old cases with one more dose. In 6 that grew an oxide or a nitride, it grew no metal, but nothing else either. For 7 precursors, its temperatures of decomposition were a mean 219 K from the published ones (42% of the absolute temperature; +162 K with its sign), or 120 K (23%; +40 K) if their carbon can become graphite, against 85 K for guessing their median. Many of the published ones are only upper bounds, and one is disputed. On the old cases, which are no test of the changes, it grew the metal in 19 of the 24 that did (RPBE in 4, and rev-vdW-DF2 in 2 if every adsorbate crowds every other), and wrongly in 3 of the 11 that didn't. It was off by 78 K (16%; +58 K) in 18 lowest reported temperatures of growth, against 47 K for guessing, and by 267 K (50%; +255 K) in 8 of decomposition, or 126 K (24%; +37 K) with graphite, against 86 K. Temperatures outside 50 to 650 °C count as those ends, and without graphite 9 of the 15 precursors didn't decompose below 650 °C. Most of the processes that grew the metal burn the ligands of Ru, Rh or Ir, and none confirms the model's growth from a chloride, or of a silicide or an aluminide. The model also missed our pass mark on published processes for Co, Cu, Ni, Pt, W and four nitrides, with no silicide or aluminide among them. They were listed beforehand, but the model was then changed after runs on closely related cycles, and a few weren't calculated. In rev-vdW-DF2 it grew the metal in 13 of 15 that did (7 if every adsorbate crowds every other, and 4 in RPBE), though two of those were only a Cu precursor's own decomposition. The count stayed at 13 until more of nitrogen's steps were added, which made it 14, but that came after these results had been seen, so the gain is no test. It grew the metal in just 2 of 12 more that had been set aside as poorer tests. It grew a conducting nitride in 2 of 10 that did, and only from 450 °C. Of 28 that gave an oxide, another nitride or nothing, it wrongly grew the conductor in 11 (4 with that crowding), and nothing in 14. With O₂ or O₃ as the only co-reactant, all 12 processes of Co, Cu, Ni and W really gave oxides, but it gave the metal in 7. It was off by a mean 122 K (23% of the absolute temperature; +89 K with its sign) in 11 lowest reported temperatures of growth, most of all on the nitrides, against 79 K for guessing their median. In 11 temperatures of decomposition, many only bounds and none on Cu or Ni, it was off by 264 K (51%; +264 K), or 135 K (26%; +84 K) with graphite, against 66 K. Those figures count as 650 °C the 2 that didn't grow below that, and the 7 that didn't decompose (1 with graphite)."], "members": [{"member": "RuAl(100)", "note": "Near or below the simulated amounts of O*, DFT's layers rebuild the face or react, so their saturation is unsure, and a real face may go on reacting.", "rev-vdW-DF2": 0.0, "r²SCAN+rVV10": 0.0, "optB88-vdW": 0.0, "RPBE": 0.0}, {"member": "RuAl(110)", "note": "RuO3 leaves as fast as its vapour pressure in the model allows at 425 to 450 °C in rev-vdW-DF2; 625 to 650 °C in r²SCAN+rVV10; 450 to 475 and 525 °C in optB88-vdW. That rate is an upper bound, and the pressure can be several powers of ten off, so any etching, onset or end of growth there is unsure. Near or below the simulated amounts of O*, DFT's layers rebuild the face or react, so their saturation is unsure, and a real face may go on reacting.", "rev-vdW-DF2": 0.0, "r²SCAN+rVV10": 0.0, "optB88-vdW": 0.0, "RPBE": 0.0}], "agreement": {"margin": 25.0, "all methods but RPBE": {"on_each_member's_sign": {"agree": 0, "disagree": 0, "too_close_to_tell": 2}, "on_each_pair's_order": {"agree": 0, "disagree": 0, "too_close_to_tell": 1}}, "all methods": {"on_each_member's_sign": {"agree": 0, "disagree": 0, "too_close_to_tell": 2}, "on_each_pair's_order": {"agree": 0, "disagree": 0, "too_close_to_tell": 1}}, "r²SCAN+rVV10 against rev-vdW-DF2": {"on_each_member's_sign": {"agree": 0, "disagree": 0, "too_close_to_tell": 2}, "on_each_pair's_order": {"agree": 0, "disagree": 0, "too_close_to_tell": 1}, "mean_difference": 0.0, "mean_absolute_difference_as_percent_of_the_mean_size": null, "mean_absolute_difference_in_changes_between_members_as_percent_of_their_mean_size": null}, "optB88-vdW against rev-vdW-DF2": {"on_each_member's_sign": {"agree": 0, "disagree": 0, "too_close_to_tell": 2}, "on_each_pair's_order": {"agree": 0, "disagree": 0, "too_close_to_tell": 1}, "mean_difference": 0.0, "mean_absolute_difference_as_percent_of_the_mean_size": null, "mean_absolute_difference_in_changes_between_members_as_percent_of_their_mean_size": null}, "RPBE against rev-vdW-DF2": {"on_each_member's_sign": {"agree": 0, "disagree": 0, "too_close_to_tell": 2}, "on_each_pair's_order": {"agree": 0, "disagree": 0, "too_close_to_tell": 1}, "mean_difference": 0.0, "mean_absolute_difference_as_percent_of_the_mean_size": null, "mean_absolute_difference_in_changes_between_members_as_percent_of_their_mean_size": null}}}]}